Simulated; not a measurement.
{"material": "P6₃/mcm Zr₅Al₃C(10-10) on Imma NiFe₂O₄(100) [spinel (110)]", "family": "metals on semiconductors and insulators", "design": {"substrate": "NiFe2O4", "film": "Zr5Al3C", "fit": 1}, "method": "One abrupt interface between two stoichiometric slabs in vacuum, at 0 K, with the film strained to the substrate. Indices are on the axes of each space group's standard setting. Each crystal was relaxed beforehand in r²SCAN+rVV10 in VASP. The learned potential PET-MAD ranked its faces and endings, and with D3 chose the arrangement, and but for magnetic metals and some other magnets set the film's thinning and inner displacements and each slab's far face, which DFT holds as they are. r²SCAN+rVV10 in our DFT code (PAW, 480 eV, dipole correction) relaxed up to 6 Å on each side of the interface, and the same atoms of each slab alone, for up to three pairs of endings. The values are those of the pair with the highest work of separation less the cost of its two cuts, which is the potential's less what the bare slabs gain in DFT. Band edges are those of the unstrained bulk crystals in HSE06, plus any spin–orbit shift from r²SCAN in VASP, lined up by the atoms' potentials in each slab's middle, and followed to the interface along any field there.", "check_against_measurements": {"summary": "The barriers were compared with published measurements on 249 pairs, whatever face was measured and with a pair's two barriers related by its measured gap, and were 0.45 eV off for electrons and 0.53 for holes (root mean square), with the largest misses on wide gaps. Their differences between two substrates under one metal beat predicting none, though for electrons only narrowly without the gaps of over 5 eV, but those between two metals on one substrate didn't: they were 0.44 eV off against 0.38, though 70% of those measured at 0.2 eV or more had the right sign. The works were compared with those of 62 pairs, mostly from liquid drops on ceramics or glass and then raised by 28% (the median by which the solid metals' calculated surface energies exceed their liquids' measured surface tensions), and were 0.76 J/m² too high on average, most of all on nitrides, SiC and diamond, and their differences were worse than predicting none (1.04 against 0.54 J/m²). The dipole is unchecked. Where two metals' barriers were calculated to differ by 0.65 eV or more, the measured difference was typically a third of that, so a ranking of metals is the calculation's, and may not hold in real contacts. The 25 electron barriers that were calculated at 0.6 eV or less, with 1.5 eV or more for holes, were 0.5 eV too low on average. About a fifth of the library was added after this comparison: most of its magnets, ordered alloys and semimetals, every crystal of over 24 atoms, and those with Pr, Nd or a noble gas. Eleven electron barriers with those metals, seven of them Cr's, were then 0.77 eV off, or 0.43 without Cr on BN, which was 2.2 eV too low. Three more were stopped unfinished.", "properties": {"electron barrier": {"bar": "missed, with an error in a change of substrate of 0.63 eV, against a bar of 0.40 and 1.31 for predicting no change", "least_change_taken_as_resolved": "0.65 eV"}, "hole barrier": {"bar": "missed, with an error in a change of substrate of 0.80 eV, against a bar of 0.40 and 1.71 for predicting no change", "least_change_taken_as_resolved": "0.8 eV"}}, "failed": {"a barrier's change between two metals on one substrate": "an error of 0.44 eV, against a bar of 0.40 and 0.38 for predicting no change", "work of separation": "an error in a change of 1.04 J/m², against a bar of 0.45 and 0.54 for predicting no change"}}, "known_limit": "Against measurements of liquid metals on crystals with a gap, this method's works of separation did worse than predicting no change. They are those of ideal, clean faces, and can be many times the measured ones, above all on diamond, SiC and nitrides.", "warnings": ["HSE06 can miss a magnet's gap by over 1 eV. It makes those of iron(III)'s and chromium(III)'s oxides too wide, and those of manganese(II)'s compounds too narrow.", "NiFe₂O₄ is an ordered cell, which stands for a crystal whose mixed atoms are usually disordered.", "Nothing tests how far the two crystals would react in time, or whether this interface could be grown. Other faces, endings or oxygen contents can give very different values."], "caution": "Some of these results are doubtful; see the notes after them.", "substrate": {"formula": "NiFe2O4", "space_group": "Imma", "lattice_lengths_A": [5.864, 5.865, 8.24], "face": "(100)", "cells_in_the_ending": 1, "outer_planes_before_relaxing": "FeO₂, Ni₂Fe₂O₄ at 1.5 Å, Fe₂O₄ at 3.0 Å (the cut goes through a plane of Fe₂O₄, and leaves it partly filled, with FeO₂)", "on_the_relaxed_bare_face": "each element's outermost atom lies at a depth of 0.0 Å for O, 0.2 Å for Fe and 1.5 Å for Ni", "hse06_gap_eV": 2.51, "r2scan_rvv10_gap_without_spin_orbit_coupling_eV": 0.65, "spin_orbit_coupling_included": false, "bare_ionisation_energy_eV": 6.81, "bare_electron_affinity_eV": 4.3}, "film": {"formula": "Zr5Al3C", "space_group": "P6_3/mcm", "lattice_lengths_A": [8.297, 8.297, 5.617], "face": "(10-10)", "cells_in_the_ending": 1, "outer_planes_before_relaxing": "Al₂, Zr₂ at 0.5 Å, Zr₂ at 1.3 Å, Zr₂Al₂C₂ at 2.9 Å", "on_the_relaxed_bare_face": "each element's outermost atom lies at a depth of 0.0 Å for Al, 0.6 Å for Zr and 2.9 Å for C", "note": "The lattice lengths are the unstrained crystal's, and the bare levels the strained film's.", "bare_work_function_eV": 4.71}, "fit": "1 cell of Zr₅Al₃C(10-10) on 1 of NiFe₂O₄(100), with [0001] along [010], in 48.3 Å² and 148 atoms; the film is strained by +4.4% and −0.7% in the plane and −1.3% along its normal", "values": {"electron_barrier_eV": 0.81, "hole_barrier_eV": 1.7, "work_of_separation_J_per_m2": 3.54, "shortest_distance_across_A": 1.81, "interface_dipole_eV": -0.4}, "standard_errors": {"electron_barrier_eV": 0.2, "hole_barrier_eV": 0.2, "interface_dipole_eV": 0.2}, "definitions": {"electron_barrier_eV": "The substrate's conduction edge less the Fermi level.", "hole_barrier_eV": "The Fermi level less the substrate's valence edge.", "work_of_separation_J_per_m2": "The energy to part the interface into two relaxed slabs, with the film still strained.", "shortest_distance_across_A": "The shortest distance between an atom of the substrate and one of the film.", "interface_dipole_eV": "How far joining raises the film's levels against the substrate's, from where a common vacuum level puts them.", "standard_errors": "Rough allowances for tied endings, a field in a slab, charge in r²SCAN's bands or a semimetal's gap on the k-mesh. They aren't statistical, and leave out the method's own error."}, "search": ["the learned potential PET-MAD, with D3's dispersion, relaxed 32 placings, and has a work of separation of 2.87 J/m² for this one", "NiFe₂O₄ ends, before relaxing and in one cell of its face, in FeO₂, Ni₂Fe₂O₄ at 1.5 Å, Fe₂O₄ at 3.0 Å (the cut goes through a plane of Fe₂O₄, and leaves it partly filled, with FeO₂)", "Zr₅Al₃C ends, before relaxing and in one cell of its face, in Al₂, Zr₂ at 0.5 Å, Zr₂ at 1.3 Å, Zr₂Al₂C₂ at 2.9 Å", "NiFe₂O₄'s indices are on its ordered cell's axes, and its (100) is the (110) face of its parent spinel", "the potential has no spin, and was given Mg in place of Ni and Ga in place of Fe"], "other_endings": [], "bonding": "shortest distance across 1.81 Å (Al–O, the film's atom first); contacts within 1.17 times their covalent radii and 0.7 Å of both atoms' shortest: Al–O 4.1 per nm² at 1.81–1.85 Å, Zr–O 14.5 per nm² at 2.16–2.49 Å, Al–Fe 4.1 per nm² at 2.42–2.65 Å, Zr–Fe 2.1 per nm² at 2.68 Å", "magnetism": ["bulk NiFe₂O₄ is ferrimagnetic, with 1.5 µB on Ni, 4.0 µB on Fe and 3.8 µB on Fe (opposed) and 2.0 µB for each formula unit, which came lowest from 7 collinear starts in VASP's r²SCAN before it was relaxed, by 57 meV for each magnetic atom; longer and non-collinear orders weren't tried, and the real crystal's may differ", "in our DFT code's spheres, which differ from VASP's, its magnetic atoms nearest the interface have 2.1 µB on Fe, against 3.4 µB on Fe at the bare face; inside the slab they have 3.5 to 3.8 µB on Fe and 1.6 µB on Ni", "with spins started as in the bulk, the joined cell has 29.2 µB, and its parts 32.0"], "moments_of_the_structures_atoms_bohr_magnetons": [0.05, 3.33, 0.25, 1.54, 1.54, -3.25, -3.5, 0.04, 0.06, 0.04, 0.06, 0.04, 0.11, 3.68, 3.71, -0.02, 0.1, 1.55, 1.55, -3.53, -3.49, 0.12, 0.06, 0.12, 0.06, 0.04, 0.04, 3.8, 3.8, 0.05, 0.02, 1.55, 1.55, -3.52, -3.53, 0.1, 0.11, 0.1, 0.11, 0.04, 0.04, 3.8, 3.8, 0.04, 0.04, 1.55, 1.55, -3.53, -3.52, 0.1, 0.1, 0.1, 0.1, 0.04, 0.04, 3.8, 3.8, 0.04, 0.04, 1.55, 1.55, -3.52, -3.53, 0.1, 0.1, 0.1, 0.1, 0.03, 0.03, 3.79, 3.79, 0.05, 0.05, 1.55, 1.55, -3.53, -3.52, 0.1, 0.1, 0.1, 0.1, 0.03, 0.02, 3.78, 3.74, 0.05, 0.05, 1.55, 1.55, -3.51, -3.49, 0.08, 0.07, 0.07, 0.07, 0.05, 0.05, 3.65, 3.74, 0.07, 0.08, 1.34, 1.41, -3.14, -3.18, 0.04, -0.01, -0.0, 0.01, 0.05, 2.12, -0.05, 0.02, 0.01, 0.03, 0.03, -0.01, 0.01, 0.0, 0.01, 0.0, 0.0, 0.0, 0.0, 0.0, -0.0, 0.27, 0.28, -0.0, 0.0, 0.0, 0.0, -0.3, -0.3, -0.0, -0.01, -0.02, -0.07, -0.01, -0.01, -0.0, 0.01, -0.0, -0.03, -0.01, -0.03, 0.0, -0.03], "structure": {"cell_A": [[5.865, 0.0, 0.0], [0.0, 8.24, 0.0], [0.0, 0.0, 50.4]], "symbols": "O Fe O Ni Ni Fe Fe O O O O O O Fe Fe O O Ni Ni Fe Fe O O O O O O Fe Fe O O Ni Ni Fe Fe O O O O O O Fe Fe O O Ni Ni Fe Fe O O O O O O Fe Fe O O Ni Ni Fe Fe O O O O O O Fe Fe O O Ni Ni Fe Fe O O O O O O Fe Fe O O Ni Ni Fe Fe O O O O O O Fe Fe O O Ni Ni Fe Fe O O O O O Fe O Al Al Zr Zr Zr Zr Zr Zr Al Al C C Zr Zr Zr Zr Al Al Al Al Zr Zr Zr Zr Zr Zr Al Al C C Zr Zr Zr Zr Al Al", "substrate_atoms": 112, "positions_from_the_learned_potential_A": [[1.46, 0.15, 6.57], [1.47, 1.89, 6.82], [1.47, 3.67, 6.67], [2.81, 4.22, 8.09], [0.12, 4.22, 8.08], [4.4, 1.18, 8.51], [1.46, 7.28, 8.06], [2.94, 6.17, 8.16], [2.91, 2.11, 8.16], [5.85, 6.17, 8.16], [0.02, 2.11, 8.17], [4.4, 4.18, 9.39], [1.46, 4.0, 9.56], [4.4, 6.18, 9.4], [1.46, 2.09, 9.67], [4.4, 8.12, 9.69], [1.47, 0.17, 9.63], [0.02, 8.2, 11.07], [2.91, 8.2, 11.07], [1.47, 5.12, 11.05], [4.4, 3.23, 11.02], [0.06, 2.06, 11.06], [5.75, 6.16, 11.05], [2.88, 2.06, 11.06], [3.04, 6.16, 11.05], [1.47, 0.07, 12.46], [4.4, 8.17, 12.46], [1.47, 2.06, 12.52], [4.4, 6.18, 12.52], [1.47, 4.05, 12.58], [4.4, 4.19, 12.58], [2.93, 4.12, 13.98], [5.87, 4.12, 13.98], [4.4, 1.01, 13.98], [1.47, 7.23, 13.98], [3.01, 6.16, 13.98], [2.85, 2.08, 13.98], [5.79, 6.16, 13.98], [0.08, 2.08, 13.98], [4.4, 4.19, 15.39], [1.47, 4.05, 15.39], [4.4, 6.18, 15.45], [1.47, 2.06, 15.45], [4.4, 8.17, 15.51], [1.47, 0.07, 15.51], [0.0, 0.0, 16.92], [2.93, 0.0, 16.92], [1.47, 5.13, 16.92], [4.4, 3.11, 16.92], [0.08, 2.04, 16.92], [5.79, 6.2, 16.92], [2.85, 2.04, 16.92], [3.01, 6.2, 16.92], [1.47, 0.07, 18.32], [4.4, 8.17, 18.32], [1.47, 2.06, 18.38], [4.4, 6.18, 18.38], [1.47, 4.05, 18.44], [4.4, 4.19, 18.44], [2.93, 4.12, 19.85], [0.0, 4.12, 19.85], [4.4, 1.01, 19.85], [1.47, 7.23, 19.85], [3.01, 6.16, 19.85], [2.85, 2.08, 19.85], [5.79, 6.16, 19.85], [0.08, 2.08, 19.85], [4.4, 4.19, 21.26], [1.47, 4.05, 21.26], [4.4, 6.18, 21.31], [1.47, 2.06, 21.31], [4.4, 8.17, 21.37], [1.47, 0.07, 21.37], [0.0, 0.0, 22.78], [2.93, 0.0, 22.78], [1.47, 5.13, 22.78], [4.4, 3.11, 22.78], [0.08, 2.04, 22.78], [5.79, 6.2, 22.78], [2.85, 2.04, 22.78], [3.01, 6.2, 22.78], [1.47, 0.07, 24.19], [4.4, 8.17, 24.19], [1.47, 2.06, 24.25], [4.4, 6.18, 24.25], [1.47, 4.05, 24.3], [4.4, 4.19, 24.3], [2.92, 4.12, 25.7], [0.01, 4.11, 25.7], [4.4, 1.01, 25.66], [1.47, 7.29, 25.72], [3.02, 6.17, 25.7], [2.83, 2.07, 25.75], [5.78, 6.18, 25.71], [0.11, 2.06, 25.76], [4.4, 4.21, 27.13], [1.46, 4.03, 27.16], [4.39, 6.21, 27.09], [1.51, 2.1, 27.3], [4.38, 8.17, 27.18], [1.48, 0.07, 27.3], [5.8, 8.24, 28.52], [2.98, 0.03, 28.6], [1.42, 5.05, 28.74], [4.45, 2.97, 28.47], [0.16, 2.0, 28.73], [5.68, 6.18, 28.59], [2.89, 2.02, 28.71], [3.02, 6.23, 28.55], [4.44, 0.4, 30.02], [4.26, 5.67, 29.89], [4.5, 3.63, 30.29], [1.74, 0.16, 43.83], [4.68, 3.51, 43.82], [3.22, 5.96, 43.25], [0.27, 5.96, 43.23], [4.68, 0.91, 42.5], [1.75, 2.75, 42.5], [1.75, 8.23, 40.98], [4.68, 3.69, 40.98], [1.76, 5.15, 40.95], [4.67, 6.76, 40.95], [3.22, 1.84, 40.95], [0.28, 1.84, 40.95], [1.75, 2.75, 39.37], [4.68, 0.93, 39.38], [3.21, 5.96, 38.61], [0.28, 5.96, 38.61], [4.68, 3.51, 38.12], [1.74, 0.17, 38.11], [1.74, 4.29, 36.75], [4.68, 7.63, 36.75], [3.21, 1.84, 36.26], [0.28, 1.84, 36.25], [4.69, 5.01, 35.49], [1.74, 6.91, 35.49], [1.75, 4.13, 33.87], [4.66, 7.81, 34.01], [1.71, 1.16, 33.73], [4.71, 2.52, 33.75], [3.21, 5.96, 33.97], [0.28, 5.98, 33.96], [1.77, 6.91, 32.43], [4.66, 4.99, 32.42], [3.23, 1.91, 31.21], [0.25, 1.92, 31.08], [4.91, 7.61, 31.39], [1.66, 4.39, 31.14]], "relaxed_positions_A": [[1.46, 0.15, 6.57], [1.47, 1.89, 6.82], [1.47, 3.67, 6.67], [2.81, 4.22, 8.09], [0.12, 4.22, 8.08], [4.4, 1.18, 8.51], [1.46, 7.28, 8.06], [2.94, 6.17, 8.16], [2.91, 2.11, 8.16], [5.85, 6.17, 8.16], [0.02, 2.11, 8.17], [4.4, 4.18, 9.39], [1.46, 4.0, 9.56], [4.4, 6.18, 9.4], [1.46, 2.09, 9.67], [4.4, 8.12, 9.69], [1.47, 0.17, 9.63], [0.02, 8.2, 11.07], [2.91, 8.2, 11.07], [1.47, 5.12, 11.05], [4.4, 3.23, 11.02], [0.06, 2.06, 11.06], [5.75, 6.16, 11.05], [2.88, 2.06, 11.06], [3.04, 6.16, 11.05], [1.47, 0.07, 12.46], [4.4, 8.17, 12.46], [1.47, 2.06, 12.52], [4.4, 6.18, 12.52], [1.47, 4.05, 12.58], [4.4, 4.19, 12.58], [2.93, 4.12, 13.98], [5.87, 4.12, 13.98], [4.4, 1.01, 13.98], [1.47, 7.23, 13.98], [3.01, 6.16, 13.98], [2.85, 2.08, 13.98], [5.79, 6.16, 13.98], [0.08, 2.08, 13.98], [4.4, 4.19, 15.39], [1.47, 4.05, 15.39], [4.4, 6.18, 15.45], [1.47, 2.06, 15.45], [4.4, 8.17, 15.51], [1.47, 0.07, 15.51], [0.0, 0.0, 16.92], [2.93, 0.0, 16.92], [1.47, 5.13, 16.92], [4.4, 3.11, 16.92], [0.08, 2.04, 16.92], [5.79, 6.2, 16.92], [2.85, 2.04, 16.92], [3.01, 6.2, 16.92], [1.47, 0.07, 18.32], [4.4, 8.17, 18.32], [1.47, 2.06, 18.38], [4.4, 6.18, 18.38], [1.47, 4.05, 18.44], [4.4, 4.19, 18.44], [2.93, 4.12, 19.85], [0.0, 4.12, 19.85], [4.4, 1.01, 19.85], [1.47, 7.23, 19.85], [3.01, 6.16, 19.85], [2.85, 2.08, 19.85], [5.79, 6.16, 19.85], [0.08, 2.08, 19.85], [4.4, 4.19, 21.26], [1.47, 4.05, 21.26], [4.4, 6.18, 21.31], [1.47, 2.06, 21.31], [4.4, 8.17, 21.37], [1.47, 0.07, 21.37], [0.0, 0.0, 22.78], [2.93, 0.0, 22.78], [1.47, 5.13, 22.78], [4.4, 3.11, 22.78], [0.08, 2.04, 22.78], [5.79, 6.2, 22.78], [2.85, 2.04, 22.78], [3.01, 6.2, 22.78], [1.47, 0.07, 24.19], [4.4, 8.17, 24.19], [1.47, 2.06, 24.25], [4.4, 6.18, 24.25], [1.47, 4.05, 24.3], [4.4, 4.19, 24.3], [2.92, 4.12, 25.69], [0.0, 4.11, 25.68], [4.4, 1.03, 25.68], [1.46, 7.22, 25.68], [2.98, 6.16, 25.7], [2.86, 2.09, 25.76], [5.79, 6.16, 25.74], [0.09, 2.07, 25.77], [4.42, 4.25, 27.08], [1.44, 4.0, 27.14], [4.35, 6.23, 27.14], [1.5, 2.05, 27.27], [4.37, 8.2, 27.23], [1.49, 0.03, 27.24], [5.9, 8.27, 28.52], [2.87, -0.06, 28.64], [1.3, 5.26, 28.45], [4.44, 2.98, 28.38], [0.19, 1.93, 28.82], [5.63, 6.32, 28.77], [2.91, 1.92, 28.75], [2.91, 6.2, 28.68], [4.34, 0.1, 30.13], [3.45, 4.9, 29.87], [4.53, 3.43, 30.38], [1.81, -0.19, 43.56], [4.75, 3.16, 43.56], [3.29, 5.61, 42.99], [0.34, 5.61, 42.97], [4.75, 0.56, 42.23], [1.82, 2.4, 42.23], [1.81, 7.88, 40.71], [4.75, 3.34, 40.72], [1.83, 4.8, 40.68], [4.73, 6.41, 40.68], [3.28, 1.49, 40.69], [0.35, 1.49, 40.69], [1.82, 2.4, 39.11], [4.75, 0.58, 39.11], [3.28, 5.61, 38.34], [0.35, 5.61, 38.35], [4.75, 3.16, 37.85], [1.81, -0.18, 37.85], [1.81, 3.94, 36.48], [4.75, 7.28, 36.48], [3.28, 1.49, 35.99], [0.35, 1.49, 35.99], [4.75, 4.68, 35.27], [1.83, 6.57, 35.24], [1.81, 3.78, 33.64], [4.8, 7.44, 33.63], [1.83, 0.79, 33.47], [4.67, 2.17, 33.56], [3.29, 5.65, 33.67], [0.38, 5.64, 33.69], [1.86, 6.49, 32.11], [4.72, 4.63, 32.22], [3.2, 1.78, 30.9], [0.19, 1.53, 30.95], [5.2, 6.8, 30.51], [1.39, 4.09, 30.83]], "largest_force_eV_per_A": 0.065}, "notes_on_the_results": {"warnings": ["NiFe₂O₄'s bare levels, and so the dipole, are those of its partly filled plane, and may be far from a real surface's. So may the line-up, where the crystals hardly bond.", "The Fermi level has reached r²SCAN's own conduction band, whose carriers hold it back, so the barriers are less sure. The edges are read just behind the relaxed atoms.", "The joined cell has rearranged, moving an atom of Fe in NiFe₂O₄ by 1.6 Å, and another search could end elsewhere.", "The crystals have begun to react or mix, and the values include that. These atoms have lost at least half of their shortest bonds to their own crystal, and are bonded to the other: 1 Fe of NiFe₂O₄ (from O to Al)."]}, "run_times": ["structure search with the learned potential PET-MAD and D3 (148 atoms): 420 s on 16 vCPUs (AMD EPYC).", "r²SCAN+rVV10 potentials and edges of a bulk crystal in our DFT code (14 atoms): 14 s on 16 vCPUs (AMD EPYC).", "HSE06 band edges of a bulk crystal in our DFT code (14 atoms): 34 s on 16 vCPUs (AMD EPYC).", "r²SCAN+rVV10 relaxation of a slab in our DFT code, 5 runs (36 to 148 atoms): 23 to 3,866 s each on 16 vCPUs (AMD EPYC, Intel Xeon).", "r²SCAN+rVV10 single point of a slab in our DFT code, 2 runs (112 to 148 atoms): 207 to 1,007 s each on 60 vCPUs (AMD EPYC, Intel Xeon).", "r²SCAN+rVV10 single point of a slab in our DFT code (36 atoms): 25 s on 16 vCPUs (AMD EPYC)."]}